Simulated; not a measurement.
{"property": "how strain changes a point defect's energies", "host": "SiGe ordered as zinc blende", "formula": "SiGe", "defect": "P on a site of Si paired with a vacancy of Si", "symbol": "P_Si–v_Si", "method": "Plane-wave PAW DFT, in a supercell of 256 sites with one k-point away from Γ, Gaussian smearing of 0.01 eV and no symmetry, at 0 K and without vibrations, dispersion or spin–orbit coupling. Each charge starts from its own lowest site, structure and spin, which a search of many sites, rebonded shapes and random moves had found in r²SCAN and HSE06, without strain and with an older build. Other low shapes or spins were tried again here, and any that came lower was taken. HSE06 relaxed the atoms to 0.005 eV/Å without strain, and to 0.01 at each strain of the series. DD-r²SCAN, r²SCAN and HSEsol each moved the atoms again, without strain. Each method has its own lattice and elastic constants, and its cutoff's middle is 390 eV in HSE06, 450 eV in DD-r²SCAN, 450 eV in r²SCAN and 570 eV in HSEsol. DD-r²SCAN is a dielectric-dependent global hybrid on r²SCAN, whose 7.7% of exact exchange is the inverse of r²SCAN's optical permittivity. G₀W₀ gives only the slope of the host's gap, on r²SCAN's orbitals and lattice and among 6×6×6 k-points. Each relaxed cell was searched for lower electronic states, with an open shell's net spin held. A strained one starts from the unstrained structure and magnetic order, so another form may come lower under strain. Dipoles come from the stress less the perfect supercell's, averaged over the defect's own symmetry.", "known_error": "Against measurements, and as a share of their mean size, HSE06 missed the volumes of 12 dopants in Si, Ge, GaAs and diamond by 20% on average, the pressure shifts of 16 levels in Si, Ge, GaAs and InP by 19%, and the traceless dipoles of 6 defects in Si and diamond by 26%, with every clear sign right. Most of those levels' shifts are largely the band's own. No other host was checked, and so no oxide or nitride.", "definitions": "Strain and stress are positive in tension. The conventional cell's a lies along x and its b in the plane of x and y, and tensors are listed as xx, yy, zz, yz, xz and xy. The elastic dipole is minus the formation energy's slope in the strain, with the atoms' chemical potentials fixed. The relaxation volume is that energy's slope in the pressure, where 1 Å³ is 6.24 meV/GPa. It's the crystal's change of volume at a fixed number of sites. An atom's listed neighbours are only its nearest, and may leave out bonds that are over about a tenth longer. So these volumes and the series leave out the new site that a vacancy's atom may take elsewhere, which its formation volume and enthalpy would include. Under biaxial strain the crystal is a film on the named plane with a free face, and under uniaxial stress a bar along the named direction with free sides, both by linear elasticity. Slopes are for the printed orientation under each equivalent plane or direction. The series takes at each sign the one that lowers the energy most, as if the defect could turn.", "notes": ["At the charge 0: Another spin lay close in the search, so the spin is uncertain.", "By the search it can also take the charge -3, -2, -1 and +1, at which it wasn't strained.", "DD-r²SCAN has no value for the charge 0, since its spin was shared out differently.", "r²SCAN has no value for the charge 0, since its spin was shared out differently."], "host_crystal": {"space_group": "F-43m", "a_b_c_Å": {"HSE06": [5.551, 5.551, 5.551], "DD-r²SCAN": [5.539, 5.539, 5.539], "r²SCAN": [5.547, 5.547, 5.547], "HSEsol": [5.514, 5.514, 5.514]}, "volume_per_atom_Å3": {"HSE06": 21.38, "DD-r²SCAN": 21.24, "r²SCAN": 21.33, "HSEsol": 20.96}, "bulk_modulus_GPa": {"HSE06": 85, "DD-r²SCAN": 87, "r²SCAN": 84, "HSEsol": 90}, "elastic_constants_in_HSE06_GPa": {"C11": 150, "C12": 53, "C44": 76}, "band_gap_eV": {"HSE06": 1.1, "DD-r²SCAN": 1.08, "r²SCAN": 0.77, "HSEsol": 1.0}, "gap_under_pressure_meV_per_GPa": {"HSE06": -17.6, "DD-r²SCAN": -16.5, "r²SCAN": -17.5, "HSEsol": -16.8, "G₀W₀": -11.4}}, "states": [{"charge": 0, "net_spin_μB": 1, "structure_in_HSE06": {"point_group_within_0.04_Å": "1", "in_words": "One P has 4 Ge at 2.38 to 2.43 Å, and lies on a site of Si, which in the perfect crystal has 4 neighbours at a mean 2.40 Å. A site of Si, which in the perfect crystal has 4 neighbours at a mean 2.40 Å, is empty, with 3 Ge at 2.06 to 2.12 Å and 1 Ge at 2.30 Å from its middle. The host's other largest moves are Ge by 0.41 Å, Ge by 0.38 Å and Ge by 0.38 Å. The largest moments, in μB, are 0.38 on Ge.", "nearest_atoms_Å": ["P 1.41 1.40 0.02", "Ge -0.14 -0.17 1.04", "Ge -2.79 -0.29 -1.12", "Ge -2.82 -2.55 1.07", "Ge -0.07 -2.73 -1.32", "Ge 2.80 2.80 1.36", "Ge 0.00 2.72 -1.38", "Ge 2.76 0.02 -1.40"]}, "Bader_charges_and_volumes_in_HSE06": "P -0.71 e and 24.0 Å³; the perfect host's Ge -0.29 e and 23.2 Å³; the perfect host's Si +0.29 e and 19.6 Å³", "elastic_dipole_eV": {"HSE06": [-2.8, -10.9, -14.1, 6.1, -0.2, 3.2], "HSEsol": [-3.7, -12.8, -15.8, 6.2, -0.1, 3.3]}, "relaxation_volume_Å3": {"HSE06": -17.4, "HSEsol": -19.3}, "slopes_of_the_formation_energy": {"meV_per_%_of_biaxial_strain": {"(0 0 1)": {"HSE06": 37, "HSEsol": 49}, "(0 1 0)": {"HSE06": 91, "HSEsol": 101}, "(1 0 0)": {"HSE06": 231, "HSEsol": 259}}, "meV_per_%_of_strain_under_uniaxial_stress": {"[1 1 0]": {"HSE06": -16, "HSEsol": -11}, "[1 -1 0]": {"HSE06": 52, "HSEsol": 58}, "[1 0 -1]": {"HSE06": 42, "HSEsol": 47}, "[0 1 1]": {"HSE06": 47, "HSEsol": 59}, "[0 1 -1]": {"HSE06": 174, "HSEsol": 189}, "[1 0 1]": {"HSE06": 46, "HSEsol": 49}}}}], "agreement_of_the_methods": "Each of the defect's volumes and slopes has 2 methods. Of the 10 that aren't close to zero, they agree on every sign, and their range is a median 11% of the largest size.", "series_in_HSE06": {"hydrostatic_pressure": {"volume_change_%": [-1.5, 0.0, 1.5], "pressure_GPa": [1.32, 0.0, -1.23], "band_gap_eV": [1.074, 1.096, 1.118], "charge_0": {"change_in_formation_energy_meV": [-152, 0, 126], "mean_distance_from_P_to_its_4_nearest_Ge_Å": [2.388, 2.4, 2.412], "mean_distance_from_an_empty_site_of_Si_to_its_neighbours_Å": [2.098, 2.14, 2.185]}}, "biaxial_strain_on_(0 0 1)_unless_another_is_named": {"strain_%": [-2.0, -1.0, 0.0, 1.0, 2.0], "stress_GPa": [-3.53, -1.71, 0.0, 1.6, 3.09], "volume_change_per_unit_strain": 1.29, "band_gap_eV": [0.855, 0.977, 1.096, 0.923, 0.755], "charge_0": {"plane": ["(1 0 0)", "(1 0 0)", null, "(0 0 1)", "(0 0 1)"], "change_in_formation_energy_meV": [-614, -272, 0, 21, 8], "mean_distance_from_P_to_its_4_nearest_Ge_Å": [2.381, 2.391, 2.4, 2.409, 2.419], "mean_distance_from_an_empty_site_of_Si_to_its_neighbours_Å": [2.065, 2.097, 2.14, 2.176, 2.241]}}, "uniaxial_stress_along_[1 1 0]_unless_another_is_named": {"strain_%": [-1.0, 0.0, 1.0], "stress_GPa": [-1.62, 0.0, 1.55], "volume_change_per_unit_strain": 0.62, "band_gap_eV": [0.991, 1.096, 1.006], "charge_0": {"direction": ["[0 1 -1]", null, "[1 1 0]"], "change_in_formation_energy_meV": [-194, 0, -21], "mean_distance_from_P_to_its_4_nearest_Ge_Å": [2.395, 2.4, 2.403], "mean_distance_from_an_empty_site_of_Si_to_its_neighbours_Å": [2.124, 2.14, 2.157]}}}, "run_times": ["r²SCAN relaxation and search for lower states of the perfect supercell, in the DFT code (256 atoms): 131 s on 32 vCPUs (AMD EPYC).", "r²SCAN relaxation, in the DFT code, 4 runs (255 atoms): 399 to 636 s each on 16 vCPUs (Intel Xeon, Intel Xeon 6975P-C).", "HSE06 relaxation and search for lower states of the perfect supercell, in the DFT code (256 atoms): 55 s on one H200.", "HSE06 relaxation, in the DFT code, 2 runs (255 atoms): 465 to 2,033 s each on 32 vCPUs (AMD EPYC, Intel Xeon).", "HSE06 relaxation and search for lower states, in the DFT code (255 atoms): 3,706 s on 32 vCPUs (AMD EPYC 9755).", "HSE06 relaxations and searches for lower states under strain of the perfect supercell, in the DFT code, 4 runs (256 atoms): 92 to 180 s each on one H200.", "HSE06 relaxations and searches for lower states under strain of the perfect supercell, in the DFT code (256 atoms): 103 s on one H100.", "HSE06 relaxations and searches for lower states under strain, in the DFT code (255 atoms): 16,645 s on 32 vCPUs (AMD EPYC).", "DD-r²SCAN relaxation and search for lower states of the perfect supercell, in the DFT code (256 atoms): 74 s on one H200.", "DD-r²SCAN relaxation and search for lower states, in the DFT code (255 atoms): 167 s on one H100.", "r²SCAN relaxation and search for lower states, in the DFT code (255 atoms): 1,529 s on 32 vCPUs (AMD EPYC 9755).", "HSEsol relaxation and search for lower states of the perfect supercell, in the DFT code (256 atoms): 88 s on one H200.", "HSEsol relaxation and search for lower states, in the DFT code (255 atoms): 136 s on one H100."]}